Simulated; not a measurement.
{"formula": "Rb2HPO4", "space_group": "P2_1", "property": "effective masses", "method": {"name": "r²SCAN without spin–orbit coupling or phonons, as the bare bands' conductivity masses, averaged over each edge's carriers at 300 K", "program": "The DFT code and BoltzTraP2 26.3.1", "known_error": "We have no test on bands as narrow as its holes', whose masses depend strongly on the functional, and whose real carriers often hop as small polarons, while in our tests the electrons' masses of 12 semiconductors were 8% off HSE06's."}, "notes": ["A carrier's mass is the harmonic mean over directions.", "The distance to the next band is the least at one k-point, among the states within 0.1 eV of the edge.", "A density-of-states mass gives the effective density of states at 300 K, and can lie under the conductivity mass where a band isn't parabolic.", "Values are capped at 50 mₑ. A heavier mass is only rough, and the interpolation's noise can make it far too light.", "The remaining notes are on the crystal's structure and ground state.", "The gap in r²SCAN is typically 20 to 30% too narrow, by our tests."], "values": {"electron_mass_mₑ": 0.49, "electron_masses_by_direction_mₑ": {"at 15° from the normal to the bc plane": 0.51, "across that direction": 0.48}, "electron_density_of_states_mass_mₑ": 0.49, "effective_density_of_conduction_states_at_300_K_per_cm3": 8.5e+18, "conduction_bottom_at": "Γ", "distance_to_the_next_conduction_band_eV": 1.95, "hole_mass_mₑ": 37, "hole_masses_by_direction_mₑ": {"at 7° from a": 16, "at 7° from the normal to the ab plane": "over 50", "along b": "over 50"}, "hole_density_of_states_mass_mₑ": 23, "effective_density_of_valence_states_at_300_K_per_cm3": 2.8e+21, "valence_top_at": "Γ", "distance_to_the_next_valence_band_eV": 0.0}, "structure": {"cell": {"a": 6.064, "b": 7.989, "c": 6.161, "beta": 117.13}, "sites": [["Rb", "2a", 0.0096, 0, 0.4897], ["Rb", "2a", 0.3612, 0.2766, 0.2296], ["H", "2a", 0.4765, 0.9819, 0.0563], ["P", "2a", 0.3191, 0.7421, 0.1171], ["O", "2a", 0.1339, 0.7606, 0.8498], ["O", "2a", 0.2073, 0.7253, 0.2914], ["O", "2a", 0.477, 0.9175, 0.196], ["O", "2a", 0.4886, 0.1048, 0.846]], "relaxed_in": "r²SCAN", "starting_structure": "a guess, made by putting other elements into another crystal's structure, and relaxing or resizing it with learned potentials"}, "ground_state": {"method": "r²SCAN", "program": "dft", "energy_above_hull_meV_per_atom": 0, "magnetic_order": "none"}, "notes_on_the_results": {"notes": ["Holes, whose edge lies at Γ: 16.5 mₑ at 7° from a, 79 at 7° from the normal to the ab plane and 130 along b, with a harmonic mean of 36.8. Their density-of-states mass, with all bands and valleys, is 23.4 mₑ. At the edge's own wavevector, the next band lies 0.03 eV lower. Among the states within 0.1 eV of the edge, that vertical distance falls to zero."]}, "run_times": {"this_property": ["r²SCAN single point with band energies, 5 runs (16 atoms, 45 k-points): from 9 s (bands at 63 k-points) to 39 s (bands at 320 k-points) on 16 vCPUs (AMD EPYC), summing to 94 s.", "r²SCAN single point with band energies (16 atoms, 45 k-points, bands at 5 k-points): 18 s on 4 vCPUs (Intel Xeon).", "BoltzTraP2, band interpolation and Boltzmann transport (16 atoms, 5 bands, 294 irreducible k-points): 13 s on 4 vCPUs (AMD EPYC).", "Together these used 27 vCPU-minutes."]}}